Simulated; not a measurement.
{"material": "Cmc2₁ Zn₂PN₃(100) on Pmc2₁ AlGaN₂(100) [wurtzite (11-20)]", "family": "junctions of semiconductors and insulators", "design": {"substrate": "AlGaN2", "film": "Zn2PN3", "fit": 1}, "method": "One abrupt interface between two stoichiometric slabs in vacuum, at 0 K, with the film strained to the substrate. Indices are on the axes of each space group's standard setting. Each crystal was relaxed beforehand in r²SCAN+rVV10 in VASP. The learned potential PET-MAD ranked its faces and endings, and with D3 chose the arrangement, and but for magnetic metals and some other magnets set the film's thinning and inner displacements and each slab's far face, which DFT holds as they are. r²SCAN+rVV10 in our DFT code (PAW, 480 eV, dipole correction) relaxed up to 6 Å on each side of the interface, and the same atoms of each slab alone, for up to three pairs of endings. The values are those of the pair with the highest work of separation less the cost of its two cuts, which is the potential's less what the bare slabs gain in DFT. Band edges are those of the unstrained bulk crystals in HSE06, plus any spin–orbit shift from r²SCAN in VASP, lined up by the atoms' potentials in each slab's middle, and followed to the interface along any field there.", "check_against_measurements": {"summary": "The valence offsets were compared with published measurements on 103 pairs, whatever face was measured, and the conduction offsets on 40, many of them derived from measured gaps. They were 0.91 and 0.93 eV off (root mean square). Half of the valence offsets were within 0.38 eV, but 19 missed by over 1 eV, and the worst by 3.9 eV. Sorted afterwards, those with a face that is said to be made neutral by a partly filled plane, or with a warning of a field, did no better than predicting no change, and those with a gap of over 6 eV were about 1.2 eV off. The work and the dipole are unchecked. About a fifth of the library was added after this comparison: most of its magnets, ordered alloys and semimetals, every crystal of over 24 atoms, and those with Pr, Nd or a noble gas.", "properties": {"valence offset": {"bar": "missed, with a mean error in a change of 0.92 eV, against a bar of 0.35 and 1.76 for predicting no change", "least_change_taken_as_resolved": "0.95 eV"}, "conduction offset": {"bar": "missed, with a mean error in a change of 0.70 eV, against a bar of 0.35 and 1.42 for predicting no change", "least_change_taken_as_resolved": "0.95 eV"}}}, "warnings": ["Under this face, AlGaN₂'s ordered cell has planes with unlike shares of Ga and Al, where a random alloy's are alike. So its bare levels and the values belong to this ordering and ending, and needn't be the alloy's.", "AlGaN₂ is a small ordered cell, which stands for a crystal whose mixed atoms are usually disordered. Its gap and band edges may differ from a random one's by a few tenths of an eV.", "Nothing tests how far the two crystals would react in time, or whether this interface could be grown. Other faces, endings or oxygen contents can give very different values."], "substrate": {"formula": "AlGaN2", "space_group": "Pmc2_1", "lattice_lengths_A": [3.141, 5.435, 5.088], "face": "(100)", "cells_in_the_ending": 1, "outer_planes_before_relaxing": "Al₂N₂, Ga₂N₂ at 1.6 Å", "on_the_relaxed_bare_face": "each element's outermost atom lies at a depth of 0.0 Å for N, 0.2 Å for Al and 1.5 Å for Ga", "hse06_gap_eV": 4.39, "r2scan_rvv10_gap_without_spin_orbit_coupling_eV": 3.55, "spin_orbit_coupling_included": true, "bare_ionisation_energy_eV": 6.69, "bare_electron_affinity_eV": 2.3}, "film": {"formula": "Zn2PN3", "space_group": "Cmc2_1", "lattice_lengths_A": [9.309, 5.438, 4.92], "face": "(100)", "cells_in_the_ending": 1, "outer_planes_before_relaxing": "Zn₂N₂, P₂N₂ at 1.5 Å, Zn₂N₂ at 3.0 Å", "on_the_relaxed_bare_face": "each element's outermost atom lies at a depth of 0.0 Å for N, 0.1 Å for Zn and 1.3 Å for P", "note": "The lattice lengths are the unstrained crystal's, and the bare levels the strained film's.", "hse06_gap_eV": 4.21, "r2scan_rvv10_gap_without_spin_orbit_coupling_eV": 3.13, "spin_orbit_coupling_included": true, "bare_ionisation_energy_eV": 6.19, "bare_electron_affinity_eV": 1.98}, "fit": "1 cell of Zn₂PN₃(100) on 1 of AlGaN₂(100), with [001] along [001], in 27.7 Å² and 96 atoms; the film is strained by +3.4% and −0.1% in the plane and −0.8% along its normal", "values": {"valence_offset_eV": -0.12, "conduction_offset_eV": -0.3, "work_of_separation_J_per_m2": 4.05, "shortest_distance_across_A": 1.94, "interface_dipole_eV": -0.62, "alignment": "between types I and II, as the two valence edges are nearly level"}, "standard_errors": {}, "definitions": {"valence_offset_eV": "The film's valence edge less the substrate's.", "conduction_offset_eV": "The film's conduction edge less the substrate's.", "work_of_separation_J_per_m2": "The energy to part the interface into two relaxed slabs, with the film still strained.", "shortest_distance_across_A": "The shortest distance between an atom of the substrate and one of the film.", "interface_dipole_eV": "How far joining raises the film's levels against the substrate's, from where a common vacuum level puts them."}, "search": ["the learned potential PET-MAD, with D3's dispersion, relaxed 32 placings of 2 pairs of endings, and has a work of separation of 4.12 J/m² for this one", "AlGaN₂ ends, before relaxing and in one cell of its face, in Al₂N₂, Ga₂N₂ at 1.6 Å", "Zn₂PN₃ ends, before relaxing and in one cell of its face, in Zn₂N₂, P₂N₂ at 1.5 Å, Zn₂N₂ at 3.0 Å", "AlGaN₂'s indices are on its ordered cell's axes, and its (100) is the (11-20) face of its parent wurtzite"], "other_endings": ["in the same DFT with AlGaN₂ ending in Ga₂N₂, Al₂N₂ at 1.6 Å, which ranks 0.38 J/m² behind: valence offset −0.08 eV, conduction offset −0.25 eV, dipole −0.86 eV and work of separation 3.67 J/m², with a bare ionisation energy of 6.97 eV for AlGaN₂ and Zn–N nearest across (its joined cell's furthest atom, of N, moved 0.08 Å)"], "bonding": "shortest distance across 1.94 Å (N–Al, the film's atom first); contacts within 1.17 times their covalent radii and 0.7 Å of both atoms' shortest: N–Al 7.2 per nm² at 1.94 Å, Zn–N 7.2 per nm² at 1.95 Å", "structure": {"cell_A": [[5.088, 0.0, 0.0], [0.0, 5.435, 0.0], [0.0, 0.0, 50.4]], "symbols": "Ga Ga N N Al Al N N Ga Ga N N Al Al N N Ga Ga N N Al Al N N Ga Ga N N Al Al N N Ga Ga N N Al Al N N Ga Ga N N Al Al N N Zn Zn N N P P N N N N Zn Zn Zn Zn N N P P N N N N Zn Zn Zn Zn N N P P N N N N Zn Zn Zn Zn N N P P N N N N Zn Zn", "substrate_atoms": 48, "positions_from_the_learned_potential_A": [[4.97, 4.7, 7.64], [2.42, 0.74, 7.64], [3.16, 4.48, 7.46], [0.62, 0.95, 7.46], [2.54, 3.6, 8.96], [0.0, 1.84, 8.97], [0.66, 3.59, 8.99], [3.2, 1.85, 8.99], [5.08, 4.53, 10.59], [2.54, 0.91, 10.59], [3.12, 4.48, 10.57], [0.58, 0.95, 10.57], [2.54, 3.62, 12.14], [5.09, 1.82, 12.14], [0.65, 3.58, 12.14], [3.19, 1.85, 12.14], [5.09, 4.52, 13.71], [2.54, 0.92, 13.71], [3.12, 4.49, 13.71], [0.58, 0.94, 13.71], [2.54, 3.62, 15.28], [5.09, 1.82, 15.28], [0.66, 3.58, 15.28], [3.2, 1.85, 15.28], [5.09, 4.52, 16.85], [2.54, 0.92, 16.85], [3.12, 4.49, 16.85], [0.58, 0.94, 16.85], [2.54, 3.62, 18.42], [5.09, 1.82, 18.42], [0.66, 3.58, 18.42], [3.2, 1.85, 18.42], [0.0, 4.52, 19.98], [2.54, 0.91, 19.99], [3.13, 4.49, 19.99], [0.59, 0.94, 19.99], [2.54, 3.62, 21.56], [0.0, 1.82, 21.56], [0.65, 3.59, 21.55], [3.2, 1.85, 21.55], [5.09, 4.53, 23.11], [2.54, 0.91, 23.11], [3.13, 4.5, 23.14], [0.59, 0.94, 23.14], [2.52, 3.57, 24.67], [5.06, 1.86, 24.67], [0.66, 3.59, 24.64], [3.2, 1.85, 24.65], [5.02, 1.96, 42.84], [2.47, 3.48, 42.84], [3.11, 1.66, 42.94], [0.57, 3.78, 42.94], [0.14, 4.56, 41.61], [2.69, 0.88, 41.61], [3.47, 4.78, 41.6], [0.93, 0.65, 41.6], [0.54, 3.79, 40.23], [3.08, 1.65, 40.23], [2.56, 3.58, 40.02], [0.02, 1.86, 40.02], [0.02, 4.56, 38.47], [2.56, 0.87, 38.47], [3.09, 4.39, 38.28], [0.54, 1.04, 38.28], [0.13, 1.84, 36.95], [2.67, 3.59, 36.95], [3.47, 2.07, 36.94], [0.93, 3.36, 36.95], [0.55, 1.04, 35.61], [3.09, 4.39, 35.61], [2.57, 0.88, 35.43], [0.02, 4.56, 35.43], [0.02, 1.84, 33.85], [2.56, 3.6, 33.85], [3.09, 1.68, 33.67], [0.54, 3.76, 33.67], [0.13, 4.56, 32.33], [2.67, 0.88, 32.33], [3.47, 4.79, 32.33], [0.93, 0.65, 32.33], [0.55, 3.77, 30.99], [3.09, 1.67, 30.99], [2.57, 3.59, 30.81], [0.03, 1.84, 30.81], [0.02, 4.56, 29.24], [2.56, 0.88, 29.24], [3.09, 4.41, 29.05], [0.55, 1.03, 29.05], [0.12, 1.85, 27.73], [2.66, 3.59, 27.73], [3.47, 2.09, 27.77], [0.92, 3.35, 27.77], [0.5, 1.07, 26.35], [3.05, 4.37, 26.35], [2.57, 0.9, 26.22], [0.03, 4.54, 26.21]], "relaxed_positions_A": [[4.97, 4.7, 7.64], [2.42, 0.74, 7.64], [3.16, 4.48, 7.46], [0.62, 0.95, 7.46], [2.54, 3.6, 8.96], [0.0, 1.84, 8.97], [0.66, 3.59, 8.99], [3.2, 1.85, 8.99], [5.08, 4.53, 10.59], [2.54, 0.91, 10.59], [3.12, 4.48, 10.57], [0.58, 0.95, 10.57], [2.54, 3.62, 12.14], [5.09, 1.82, 12.14], [0.65, 3.58, 12.14], [3.19, 1.85, 12.14], [5.09, 4.52, 13.71], [2.54, 0.92, 13.71], [3.12, 4.49, 13.71], [0.58, 0.94, 13.71], [2.54, 3.62, 15.28], [5.09, 1.82, 15.28], [0.66, 3.58, 15.28], [3.2, 1.85, 15.28], [5.09, 4.52, 16.85], [2.54, 0.92, 16.85], [3.12, 4.49, 16.85], [0.58, 0.94, 16.85], [2.54, 3.62, 18.42], [5.09, 1.82, 18.42], [0.66, 3.58, 18.42], [3.2, 1.85, 18.42], [-0.0, 4.52, 19.99], [2.54, 0.91, 19.99], [3.13, 4.5, 19.99], [0.58, 0.94, 19.99], [2.54, 3.62, 21.56], [0.0, 1.82, 21.56], [0.65, 3.59, 21.55], [3.2, 1.85, 21.55], [5.08, 4.53, 23.12], [2.54, 0.91, 23.12], [3.13, 4.5, 23.14], [0.58, 0.94, 23.14], [2.52, 3.57, 24.67], [5.06, 1.86, 24.67], [0.66, 3.59, 24.65], [3.2, 1.85, 24.65], [5.02, 1.96, 42.85], [2.47, 3.48, 42.85], [3.11, 1.66, 42.96], [0.57, 3.78, 42.96], [0.14, 4.56, 41.62], [2.69, 0.88, 41.62], [3.47, 4.78, 41.61], [0.93, 0.65, 41.61], [0.54, 3.79, 40.24], [3.08, 1.65, 40.24], [2.56, 3.58, 40.03], [0.02, 1.86, 40.03], [0.02, 4.56, 38.49], [2.56, 0.88, 38.49], [3.09, 4.39, 38.3], [0.54, 1.04, 38.3], [0.13, 1.84, 36.96], [2.67, 3.59, 36.96], [3.47, 2.07, 36.96], [0.93, 3.37, 36.96], [0.55, 1.05, 35.62], [3.09, 4.39, 35.62], [2.57, 0.88, 35.44], [0.02, 4.56, 35.44], [0.02, 1.84, 33.86], [2.56, 3.6, 33.86], [3.09, 1.68, 33.68], [0.54, 3.76, 33.68], [0.13, 4.56, 32.34], [2.67, 0.88, 32.34], [3.47, 4.79, 32.34], [0.93, 0.65, 32.34], [0.55, 3.77, 31.0], [3.09, 1.67, 31.0], [2.57, 3.59, 30.82], [0.02, 1.84, 30.82], [0.01, 4.56, 29.25], [2.56, 0.88, 29.25], [3.09, 4.4, 29.06], [0.55, 1.04, 29.06], [0.12, 1.85, 27.74], [2.66, 3.59, 27.74], [3.47, 2.09, 27.78], [0.93, 3.35, 27.78], [0.5, 1.07, 26.36], [3.05, 4.36, 26.36], [2.56, 0.89, 26.23], [0.02, 4.55, 26.23]], "largest_force_eV_per_A": 0.013}, "run_times": ["structure search with the learned potential PET-MAD and D3 (96 atoms): 273 s on 16 vCPUs (AMD EPYC).", "r²SCAN+rVV10 potentials and edges of a bulk crystal in our DFT code, 2 runs (8 to 12 atoms): 5 s each on 16 vCPUs (AMD EPYC).", "HSE06 band edges of a bulk crystal in our DFT code, 2 runs (8 to 12 atoms): 7 to 9 s each on 16 vCPUs (AMD EPYC).", "r²SCAN+rVV10 relaxation of a slab in our DFT code, 5 runs (48 to 96 atoms): 31 to 174 s each on 16 vCPUs (AMD EPYC, Intel Xeon).", "r²SCAN+rVV10 single point of a slab in our DFT code, 5 runs (48 to 96 atoms): 12 to 100 s each on 16 vCPUs (AMD EPYC, Intel Xeon)."]}